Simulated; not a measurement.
{"property": "local vibrational modes of a defect", "host": "rock-salt MgO", "formula": "MgO", "defect": "Al on a site of Mg paired with an interstitial H", "symbol": "Al_Mg–H_i", "charge": "0", "space_group_of_the_host": "Fm-3m", "series": ["Local modes of an interstitial H paired with another defect, in rock-salt MgO", "Local modes of Al_Mg–H_i in rock-salt MgO, by charge", "Local modes of Al_Mg–H_i(0) across hosts"], "method": "Every value is calculated by DFT, and not measured, in the plane-wave PAW program VASP 6.6.1, and is in the meta-GGA r²SCAN unless it's under another method's name. The cell has 160 sites, on the lattice of r²SCAN in our DFT code, with one mean-value k-point, a cutoff of 500 eV and the PAW files Al, H_GW, Mg and O_GW_new. Each run began with a rough one in PBEsol. The form and spin that it starts from were the lowest at this charge in HSE06, in a search of many sites, shapes and spins in our DFT code, on an earlier build, in which this charge is stable for some Fermi levels. That leaves out states whose carrier spreads into the host's bands. Such a search misses a lower form in about 4% of cases. r²SCAN relaxed that start, and moved each light atom (H#2 and Al#1) by ±0.02 Å along three axes. The other force constants began as the perfect supercell's in r²SCAN, with guessed springs for new bonds. Those that a local mode needs were then calculated, by further moves along it, until at least 95% of it lay along calculated moves. That analysis is by our own code. To compare methods, r²SCAN, the screened hybrid HSE06 and the GGAs PBEsol and RPBE were each set to relax the defect in a cell of 78 sites with one k-point, and to move it there along the highest of those modes, up to three (only the highest of a degenerate set), allowing for a small change in their shape. All keep that one lattice. Each method's own would change its values. There is no dispersion term, spin–orbit coupling, temperature or zero-point expansion of the lattice.", "lab_check": "For modes of H, r²SCAN passed a check against 43 measured lines, mostly stretches, in Si, Ge, III–V and II–VI compounds and oxides. Taking the anharmonic fundamental where one is given, it was 3.3% off on average and 12% at worst, and its changes between defects in one host were 15% off, with the right sign in all 61 that were over 3%. Ten of those stretches have only a harmonic value, which was 5% too high on average. With the same anharmonic shifts, HSE06 was about 4% off (mostly too high), PBEsol 6% (mostly too low) and RPBE 3%. For modes of heavier atoms, r²SCAN passed a check against 45 measured lines in semiconductors, with none in an oxide. It found no mode for one. Its harmonic values of the rest were 2.0% off on average and 9% at worst, and its changes between defects in one host were 8% off, with the right sign in 269 of the 270 that were over 3%. HSE06 was about 2% off, and PBEsol and RPBE 3 to 4% too low. Over both H and heavier atoms, 45 isotope shifts were 4.6% off. Most of the measured lines were read in abstracts, reviews and tables, and no mode in a gap of the host's bands was among them.", "known_error": "Most defects' modes in such crystals differ by under 3% between this cell and a smaller one. But among those for which the smaller was given up, as here, they differed by up to 15%, and no cell larger than this one was tried. Harder PAW files at 950 eV changed 115 defects' modes by 0.5% on average and 7% at most. Moving every atom changed three defects' by at most 0.2%. A mode near a band's edge can count as local in one cell and not in another, and one can be missed if it's weakly localised, above all in a gap, or if it lies mostly on a displaced neighbour. Under 1,000 cm⁻¹ HSE06's values, which come from its forces, are now and then rough. ", "definitions": "A local mode here lies outside the perfect crystal's phonon bands (over 1% above their top, or in a gap and 2.5% clear of them), and has at least 30% of its kinetic energy on the light atoms and their neighbours. The defect's other atoms may have modes of their own, which are given apart, and only where they were calculated and lie over 2% above the bands. The point group is that of the atoms within about 3 Å of the defect, to 0.05 Å. Modes that it makes degenerate are given as one, at their mean, since the cell's shape and its k-points can split them, and can lower the point group too. Wavenumbers are harmonic unless they're called anharmonic, and are for each element's commonest isotope. Whether a mode shows in infrared absorption or Raman scattering isn't calculated. A light atom's force constants and own wavenumbers are with every other atom held, along its three principal axes, and aren't lines of a spectrum. Its quartiles are those of the wavenumbers among which its kinetic energy along that axis is shared once all atoms move. Inside the host's bands these are rough, since they rest mostly on the perfect crystal's force constants, and are no sharp lines. A small v is a vacancy.", "notes": ["A smaller cell, of 78 sites, was tried first and given up. A light atom's bond came out 0.8% off the search's."], "structure_in_r²SCAN": {"shape": "One Al lies on a 6-fold site of Mg, with 6 O at 1.79 to 2.02 Å. One H lies between the sites, with 4 Mg at 1.72 to 1.88 Å. Those two atoms are 3.48 Å apart.", "point_group": "Cs", "atoms_Å": {"Al#1": "0.000 0.000 0.000", "H#2": "-0.957 -3.205 -0.954", "Mg#3": "-0.056 -4.361 -0.051", "Mg#4": "-2.086 -2.202 -0.049", "Mg#5": "-0.050 -2.202 -2.081", "O#6": "0.125 -1.783 0.125", "Mg#7": "-2.068 -4.237 -2.068", "O#8": "-0.019 1.930 -0.022", "O#9": "-0.023 -0.039 -2.001", "O#10": "-2.005 -0.040 -0.023", "O#11": "-0.019 0.012 2.020", "O#12": "2.023 0.014 -0.020", "O#13": "-2.286 -4.438 0.096", "O#14": "0.093 -4.438 -2.284", "O#15": "-2.238 -2.051 -2.234"}, "largest_force_left_eV/Å": 0.002}, "electrons_in_r²SCAN": {"net_spin_μB": 0, "least_gap_within_one_spin_at_the_k_point_eV": 3.61, "energies_of_other_net_spins_above_it_unrelaxed_with_78_sites_and_one_k_point_eV": {"2 μB": 4.48}}, "top_of_the_host's_phonon_bands_in_r²SCAN": "703 cm⁻¹, from the force constants of a perfect cell of 160 sites. Those lack the long-range field of the longest longitudinal optical waves, which may lie higher, or in a gap. Without that field a gap among the optical bands can also close, and a mode in it then isn't listed.", "local_modes": [{"r²SCAN_wavenumber_cm⁻¹": 1854, "degeneracy": 1, "lies": "164% above the host's phonon bands", "shares_of_its_kinetic_energy": {"H#2": 0.97}, "moves_for_a_longest_of_1": {"H#2": "-0.29 0.91 -0.29"}, "changes_of_bonds_with_those_moves": {"H#2–Mg#3": 0.94, "H#2–Mg#5": -0.57, "H#2–Mg#4": -0.56, "H#2–Mg#7": 0.15, "H#2–O#6": -0.32, "H#2–O#13": 0.51, "H#2–O#14": 0.51, "H#2–O#15": -0.86}, "direction_of_H#2's_move": "24° from a ⟨100⟩ direction", "isotopes_in_r²SCAN": [{"change": "D in place of H at H#2", "wavenumber_cm⁻¹": 1329, "shift_cm⁻¹": -524.5, "ratio_of_H's_to_D's": 1.395}], "by_method_with_78_sites_and_one_k_point_cm⁻¹": {"r²SCAN": 1848, "HSE06": 1829, "PBEsol": 1789, "RPBE": 1818}, "methods'_range_as_%_of_their_mean": 3.2}, {"r²SCAN_wavenumber_cm⁻¹": 1738, "degeneracy": 1, "lies": "147% above the host's phonon bands", "shares_of_its_kinetic_energy": {"H#2": 0.97}, "moves_for_a_longest_of_1": {"H#2": "0.71 0.00 -0.70"}, "changes_of_bonds_with_those_moves": {"H#2–Mg#5": -0.83, "H#2–Mg#4": 0.83, "H#2–O#13": 0.83, "H#2–O#14": -0.83}, "direction_of_H#2's_move": "0° from a ⟨110⟩ direction", "isotopes_in_r²SCAN": [{"change": "D in place of H at H#2", "wavenumber_cm⁻¹": 1249, "shift_cm⁻¹": -488.8, "ratio_of_H's_to_D's": 1.391}], "by_method_with_78_sites_and_one_k_point_cm⁻¹": {"r²SCAN": 1737, "HSE06": 1713, "PBEsol": 1678, "RPBE": 1721}, "methods'_range_as_%_of_their_mean": 3.4}, {"r²SCAN_wavenumber_cm⁻¹": 1499, "degeneracy": 1, "lies": "113% above the host's phonon bands", "shares_of_its_kinetic_energy": {"H#2": 0.95, "O#6": 0.03}, "moves_for_a_longest_of_1": {"H#2": "0.64 0.42 0.65"}, "changes_of_bonds_with_those_moves": {"H#2–Mg#3": -0.41, "H#2–Mg#5": -0.16, "H#2–Mg#4": -0.16, "H#2–Mg#7": 1.0, "H#2–O#6": -0.99, "H#2–O#13": 0.34, "H#2–O#14": 0.35, "H#2–O#15": 0.57}, "direction_of_H#2's_move": "11° from a ⟨111⟩ direction", "isotopes_in_r²SCAN": [{"change": "D in place of H at H#2", "wavenumber_cm⁻¹": 1089, "shift_cm⁻¹": -410.1, "ratio_of_H's_to_D's": 1.377}, {"change": "¹⁸O in place of ¹⁶O at O#6", "wavenumber_cm⁻¹": 1497, "shift_cm⁻¹": -2.1}], "by_method_with_78_sites_and_one_k_point_cm⁻¹": {"r²SCAN": 1523, "HSE06": 1496, "PBEsol": 1466, "RPBE": 1513}, "methods'_range_as_%_of_their_mean": 3.8}, {"r²SCAN_wavenumber_cm⁻¹": 737, "degeneracy": 1, "lies": "5% above the host's phonon bands, but so near them that the longest longitudinal optical waves, which the cell lacks, may reach it", "motion": "It mainly stretches O#6–Al#1.", "shares_of_its_kinetic_energy": {"O#6": 0.29, "Al#1": 0.25, "O#15": 0.03}, "moves_for_a_longest_of_1": {"Al#1": "-0.04 0.72 -0.04", "H#2": "-0.22 -0.12 -0.22", "Mg#3": "0.04 -0.14 0.04", "Mg#4": "-0.09 0.11 0.04", "Mg#5": "0.04 0.11 -0.09", "O#6": "0.03 -1.00 0.03", "Mg#7": "-0.06 -0.03 -0.05", "O#8": "0.01 -0.12 0.01", "O#9": "0.00 -0.19 -0.09", "O#10": "-0.09 -0.19 0.00", "O#11": "0.01 -0.16 0.12", "O#12": "0.12 -0.15 0.01", "O#13": "0.18 0.12 -0.12", "O#14": "-0.13 0.12 0.18", "O#15": "0.16 -0.23 0.15"}, "changes_of_bonds_with_those_moves": {"H#2–Mg#3": 0.29, "H#2–Mg#5": 0.19, "H#2–Mg#4": 0.18, "H#2–Mg#7": -0.24, "H#2–O#6": -0.35, "H#2–O#13": -0.35, "H#2–O#14": -0.35, "H#2–O#15": -0.5, "Al#1–O#6": 1.72, "Al#1–O#8": -0.84, "Al#1–O#11": 0.15, "Al#1–O#12": 0.15}, "direction_of_Al#1's_move": "4° from a ⟨100⟩ direction", "isotopes_in_r²SCAN": [{"change": "¹⁸O in place of ¹⁶O at O#6", "wavenumber_cm⁻¹": 727, "shift_cm⁻¹": -10.5}]}], "light_atoms_in_r²SCAN": [{"atom": "H#2", "neighbours_Å": {"Mg#3": 1.721, "Mg#5": 1.76, "Mg#4": 1.76, "Mg#7": 1.882, "O#6": 2.087, "O#13": 2.095, "O#14": 2.096, "O#15": 2.148}, "principal_axes": [{"axis": "0.29 -0.91 0.29", "force_constant_eV/Å²": 12.4, "own_wavenumber_cm⁻¹": 1830, "quartiles_cm⁻¹": [1850, 1850, 1850]}, {"axis": "0.71 0.00 -0.70", "force_constant_eV/Å²": 10.9, "own_wavenumber_cm⁻¹": 1712, "quartiles_cm⁻¹": [1740, 1740, 1740]}, {"axis": "0.64 0.41 0.65", "force_constant_eV/Å²": 7.94, "own_wavenumber_cm⁻¹": 1464, "quartiles_cm⁻¹": [1500, 1500, 1500]}], "harmonic_zero_point_energy_saved_by_D_meV": 89}, {"atom": "Al#1", "neighbours_Å": {"O#6": 1.792, "O#8": 1.93, "O#9": 2.002, "O#10": 2.006, "O#11": 2.02, "O#12": 2.024}, "principal_axes": [{"axis": "0.05 -1.00 0.05", "force_constant_eV/Å²": 28.4, "own_wavenumber_cm⁻¹": 535, "quartiles_cm⁻¹": [310, 520, 740]}, {"axis": "-0.31 0.03 0.95", "force_constant_eV/Å²": 13.7, "own_wavenumber_cm⁻¹": 371, "quartiles_cm⁻¹": [260, 300, 420]}, {"axis": "0.95 0.06 0.31", "force_constant_eV/Å²": 13.4, "own_wavenumber_cm⁻¹": 367, "quartiles_cm⁻¹": [260, 300, 410]}]}], "bonds_by_method_with_78_sites_and_one_k_point_Å": {"mean from H#2 to Mg#3, Mg#5 and Mg#4": {"r²SCAN": 1.748, "HSE06": 1.751, "PBEsol": 1.754, "RPBE": 1.747}, "Al#1–O#6": {"r²SCAN": 1.795, "HSE06": 1.792, "PBEsol": 1.802, "RPBE": 1.807}}, "host_crystal": {"primitive_cell_Å": ["2.1019 -2.1019 0.0000", "-2.1019 0.0000 -2.1019", "2.1019 2.1019 0.0000"], "supercell_matrices": {"160 sites": [[1, 4, 5], [-1, -2, 3], [3, -2, -1]], "78 sites": [[-1, 3, 1], [1, 3, 4], [4, 3, 2]]}}, "run_times": ["r²SCAN relaxation, force constants and local modes, in VASP, in the small cell (79 atoms): 1,775 s on 16 vCPUs (AMD EPYC).", "r²SCAN relaxation, force constants and local modes, in VASP, in the main cell (161 atoms): 4,288 s on 32 vCPUs (AMD EPYC).", "r²SCAN relaxation and displacements, in VASP, in the small cell (79 atoms): 940 s on 16 vCPUs (Intel Xeon).", "HSE06 relaxation and displacements, in VASP, in the small cell (79 atoms): 881 s on 32 vCPUs (Intel Xeon).", "PBEsol relaxation and displacements, in VASP, in the small cell (79 atoms): 175 s on 16 vCPUs (Intel Xeon).", "RPBE relaxation and displacements, in VASP, in the small cell (79 atoms): 216 s on 16 vCPUs (Intel Xeon).", "r²SCAN single point at another spin, in VASP, in the small cell (79 atoms): 115 s on 16 vCPUs (AMD EPYC)."]}